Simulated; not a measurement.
{"material": "I4/mmm NbGa₃(001) on Pa-3 FeS₂(100)", "family": "metals on semiconductors and insulators", "design": {"substrate": "FeS2", "film": "NbGa3", "fit": 1}, "method": "One abrupt interface between two stoichiometric slabs in vacuum, at 0 K, with the film strained to the substrate. Indices are on the axes of each space group's standard setting. Each crystal was relaxed beforehand in r²SCAN+rVV10 in VASP. The learned potential PET-MAD ranked its faces and endings, and with D3 chose the arrangement, and but for magnetic metals and some other magnets set the film's thinning and inner displacements and each slab's far face, which DFT holds as they are. r²SCAN+rVV10 in our DFT code (PAW, 480 eV, dipole correction) relaxed up to 6 Å on each side of the interface, and the same atoms of each slab alone, for up to three pairs of endings. The values are those of the pair with the highest work of separation less the cost of its two cuts, which is the potential's less what the bare slabs gain in DFT. Band edges are those of the unstrained bulk crystals in HSE06, plus any spin–orbit shift from r²SCAN in VASP, lined up by the atoms' potentials in each slab's middle, and followed to the interface along any field there.", "check_against_measurements": {"summary": "The barriers were compared with published measurements on 249 pairs, whatever face was measured and with a pair's two barriers related by its measured gap, and were 0.45 eV off for electrons and 0.53 for holes (root mean square), with the largest misses on wide gaps. Their differences between two substrates under one metal beat predicting none, though for electrons only narrowly without the gaps of over 5 eV, but those between two metals on one substrate didn't: they were 0.44 eV off against 0.38, though 70% of those measured at 0.2 eV or more had the right sign. The works were compared with those of 62 pairs, mostly from liquid drops on ceramics or glass and then raised by 28% (the median by which the solid metals' calculated surface energies exceed their liquids' measured surface tensions), and were 0.76 J/m² too high on average, most of all on nitrides, SiC and diamond, and their differences were worse than predicting none (1.04 against 0.54 J/m²). The dipole is unchecked. Where two metals' barriers were calculated to differ by 0.65 eV or more, the measured difference was typically a third of that, so a ranking of metals is the calculation's, and may not hold in real contacts. The 25 electron barriers that were calculated at 0.6 eV or less, with 1.5 eV or more for holes, were 0.5 eV too low on average. About a fifth of the library was added after this comparison: most of its magnets, ordered alloys and semimetals, every crystal of over 24 atoms, and those with Pr, Nd or a noble gas. Eleven electron barriers with those metals, seven of them Cr's, were then 0.77 eV off, or 0.43 without Cr on BN, which was 2.2 eV too low. Three more were stopped unfinished.", "properties": {"electron barrier": {"bar": "missed, with an error in a change of substrate of 0.63 eV, against a bar of 0.40 and 1.31 for predicting no change", "least_change_taken_as_resolved": "0.65 eV"}, "hole barrier": {"bar": "missed, with an error in a change of substrate of 0.80 eV, against a bar of 0.40 and 1.71 for predicting no change", "least_change_taken_as_resolved": "0.8 eV"}}, "failed": {"a barrier's change between two metals on one substrate": "an error of 0.44 eV, against a bar of 0.40 and 0.38 for predicting no change", "work of separation": "an error in a change of 1.04 J/m², against a bar of 0.45 and 0.54 for predicting no change"}}, "known_limit": "Against measurements of liquid metals on crystals with a gap, this method's works of separation did worse than predicting no change. They are those of ideal, clean faces, and can be many times the measured ones, above all on diamond, SiC and nitrides.", "warnings": ["Nothing tests how far the two crystals would react in time, or whether this interface could be grown. Other faces, endings or oxygen contents can give very different values."], "substrate": {"formula": "FeS2", "space_group": "Pa-3", "lattice_lengths_A": [5.389, 5.389, 5.389], "face": "(100)", "cells_in_the_ending": 1, "outer_planes_before_relaxing": "S₂, Fe₂ at 0.6 Å, S₂ at 1.2 Å, S₂ at 2.7 Å", "on_the_relaxed_bare_face": "each element's outermost atom lies at a depth of 0.0 Å for S and 0.7 Å for Fe", "hse06_gap_eV": 2.24, "r2scan_rvv10_gap_without_spin_orbit_coupling_eV": 0.92, "spin_orbit_coupling_included": false, "bare_ionisation_energy_eV": 6.45, "bare_electron_affinity_eV": 4.21}, "film": {"formula": "NbGa3", "space_group": "I4/mmm", "lattice_lengths_A": [3.779, 3.779, 8.69], "face": "(001)", "cells_in_the_ending": 1, "outer_planes_before_relaxing": "NbGa, Ga₂ at 2.2 Å", "on_the_relaxed_bare_face": "each element's outermost atom lies at a depth of 0.0 Å for Ga and 0.5 Å for Nb", "note": "The lattice lengths are the unstrained crystal's, and the bare levels the strained film's.", "bare_work_function_eV": 4.45}, "fit": "2 cells of NbGa₃(001) on 1 of FeS₂(100), with [1-10] along [010], in 29.0 Å² and 78 atoms; the film is strained by +0.8% and +0.8% in the plane and −0.4% along its normal", "values": {"electron_barrier_eV": 0.66, "hole_barrier_eV": 1.58, "work_of_separation_J_per_m2": 2.21, "shortest_distance_across_A": 2.43, "interface_dipole_eV": -0.42}, "standard_errors": {}, "definitions": {"electron_barrier_eV": "The substrate's conduction edge less the Fermi level.", "hole_barrier_eV": "The Fermi level less the substrate's valence edge.", "work_of_separation_J_per_m2": "The energy to part the interface into two relaxed slabs, with the film still strained.", "shortest_distance_across_A": "The shortest distance between an atom of the substrate and one of the film.", "interface_dipole_eV": "How far joining raises the film's levels against the substrate's, from where a common vacuum level puts them."}, "search": ["the learned potential PET-MAD, with D3's dispersion, relaxed 32 placings of 2 pairs of endings, and has a work of separation of 2.53 J/m² for this one", "FeS₂ ends, before relaxing and in one cell of its face, in S₂, Fe₂ at 0.6 Å, S₂ at 1.2 Å, S₂ at 2.7 Å", "NbGa₃ ends, before relaxing and in one cell of its face, in NbGa, Ga₂ at 2.2 Å"], "other_endings": ["in the same DFT with NbGa₃ ending in Ga₂, NbGa at 2.2 Å, which ranks 0.36 J/m² behind: electron barrier 0.60 eV, hole barrier 1.64 eV, dipole −0.10 eV and work of separation 1.83 J/m², with a bare work function of 4.71 eV for NbGa₃ and Ga–S nearest across (its joined cell's furthest atom, of Ga, moved 0.22 Å)"], "bonding": "shortest distance across 2.43 Å (Nb–S, the film's atom first); contacts within 1.17 times their covalent radii and 0.7 Å of both atoms' shortest: Nb–S 6.9 per nm² at 2.43 Å, Ga–Fe 6.9 per nm² at 2.69 Å", "structure": {"cell_A": [[5.389, 0.0, 0.0], [0.0, 5.389, 0.0], [0.0, 0.0, 50.4]], "symbols": "S S Fe Fe S S S S Fe Fe S S S S Fe Fe S S S S Fe Fe S S S S Fe Fe S S S S Fe Fe S S S S Fe Fe S S S S Fe Fe S S S S Fe Fe S S Ga Ga Nb Ga Ga Ga Nb Ga Ga Ga Nb Ga Ga Ga Nb Ga Ga Ga Nb Ga Ga Ga Nb Ga", "substrate_atoms": 54, "positions_from_the_learned_potential_A": [[3.34, 4.75, 7.33], [4.74, 2.06, 7.33], [5.34, 0.07, 8.05], [2.74, 2.76, 8.05], [2.06, 0.66, 8.47], [0.63, 3.36, 8.46], [3.32, 3.32, 10.0], [4.77, 0.63, 10.0], [5.38, 2.69, 10.61], [2.7, 5.38, 10.61], [2.07, 2.06, 11.23], [0.63, 4.76, 11.23], [3.31, 4.77, 12.67], [4.77, 2.08, 12.67], [0.0, 0.0, 13.29], [2.69, 2.69, 13.29], [2.08, 0.62, 13.91], [0.62, 3.31, 13.91], [3.31, 3.31, 15.36], [4.77, 0.62, 15.36], [0.0, 2.69, 15.98], [2.69, 0.0, 15.98], [2.08, 2.08, 16.6], [0.62, 4.77, 16.6], [3.31, 4.77, 18.06], [4.77, 2.08, 18.06], [0.0, 0.0, 18.68], [2.69, 2.69, 18.68], [2.08, 0.62, 19.3], [0.62, 3.31, 19.3], [3.31, 3.31, 20.75], [4.77, 0.62, 20.75], [0.0, 2.69, 21.37], [2.69, 0.0, 21.37], [2.08, 2.08, 21.99], [0.62, 4.77, 21.99], [3.31, 4.77, 23.45], [4.77, 2.08, 23.45], [0.0, 0.0, 24.07], [2.69, 2.69, 24.07], [2.08, 0.62, 24.69], [0.62, 3.31, 24.69], [3.31, 3.32, 26.13], [4.76, 0.63, 26.13], [5.39, 2.69, 26.75], [2.69, 5.39, 26.75], [2.07, 2.08, 27.36], [0.62, 4.77, 27.37], [3.36, 4.73, 28.85], [4.72, 2.03, 28.85], [0.02, 5.35, 29.4], [2.66, 2.66, 29.39], [2.02, 0.7, 29.98], [0.67, 3.4, 29.98], [1.34, 5.25, 43.06], [4.03, 5.25, 43.07], [5.38, 3.9, 40.78], [5.38, 1.21, 40.91], [4.04, 5.25, 38.68], [1.34, 5.25, 38.68], [5.38, 1.21, 36.53], [5.38, 3.91, 36.46], [1.32, 5.26, 34.32], [4.01, 5.25, 34.34], [0.01, 3.85, 32.27], [5.35, 1.13, 31.84], [4.04, 2.55, 43.06], [1.34, 2.56, 43.07], [2.69, 1.21, 40.78], [2.69, 3.9, 40.91], [1.34, 2.56, 38.68], [4.03, 2.56, 38.68], [2.69, 3.9, 36.53], [2.69, 1.21, 36.46], [4.07, 2.56, 34.34], [1.37, 2.57, 34.32], [2.68, 1.16, 32.27], [2.73, 3.82, 31.84]], "relaxed_positions_A": [[3.34, 4.75, 7.33], [4.74, 2.06, 7.33], [5.34, 0.07, 8.05], [2.74, 2.76, 8.05], [2.06, 0.66, 8.47], [0.63, 3.36, 8.46], [3.32, 3.32, 10.0], [4.77, 0.63, 10.0], [5.38, 2.69, 10.61], [2.7, 5.38, 10.61], [2.07, 2.06, 11.23], [0.63, 4.76, 11.23], [3.31, 4.77, 12.67], [4.77, 2.08, 12.67], [0.0, 0.0, 13.29], [2.69, 2.69, 13.29], [2.08, 0.62, 13.91], [0.62, 3.31, 13.91], [3.31, 3.31, 15.36], [4.77, 0.62, 15.36], [0.0, 2.69, 15.98], [2.69, 0.0, 15.98], [2.08, 2.08, 16.6], [0.62, 4.77, 16.6], [3.31, 4.77, 18.06], [4.77, 2.08, 18.06], [0.0, 0.0, 18.68], [2.69, 2.69, 18.68], [2.08, 0.62, 19.3], [0.62, 3.31, 19.3], [3.31, 3.31, 20.75], [4.77, 0.62, 20.75], [0.0, 2.69, 21.37], [2.69, 0.0, 21.37], [2.08, 2.08, 21.99], [0.62, 4.77, 21.99], [3.31, 4.77, 23.45], [4.77, 2.08, 23.45], [0.0, 0.0, 24.07], [2.69, 2.69, 24.07], [2.08, 0.62, 24.69], [0.62, 3.31, 24.69], [3.32, 3.32, 26.13], [4.77, 0.62, 26.13], [5.39, 2.69, 26.76], [2.7, 5.38, 26.76], [2.07, 2.08, 27.37], [0.63, 4.78, 27.37], [3.36, 4.73, 28.85], [4.72, 2.04, 28.85], [0.03, 5.36, 29.41], [2.67, 2.66, 29.41], [2.02, 0.72, 30.0], [0.67, 3.41, 30.0], [1.34, 5.23, 43.15], [4.04, 5.23, 43.16], [5.38, 3.88, 40.87], [5.39, 1.19, 40.99], [4.04, 5.23, 38.77], [1.34, 5.23, 38.77], [5.38, 1.18, 36.61], [5.39, 3.88, 36.51], [1.33, 5.21, 34.37], [4.03, 5.25, 34.39], [0.03, 3.82, 32.31], [5.32, 1.13, 31.83], [4.04, 2.53, 43.15], [1.34, 2.54, 43.16], [2.69, 1.19, 40.87], [2.69, 3.88, 40.99], [1.35, 2.54, 38.77], [4.04, 2.54, 38.77], [2.7, 3.88, 36.61], [2.69, 1.18, 36.51], [4.05, 2.55, 34.39], [1.36, 2.52, 34.37], [2.66, 1.13, 32.31], [2.76, 3.83, 31.83]], "largest_force_eV_per_A": 0.029}, "run_times": ["structure search with the learned potential PET-MAD and D3 (78 atoms): 159 s on 16 vCPUs (AMD EPYC).", "r²SCAN+rVV10 potentials and edges of a bulk crystal in our DFT code (12 atoms): 13 s on 16 vCPUs (AMD EPYC).", "HSE06 band edges of a bulk crystal in our DFT code (12 atoms): 9 s on 16 vCPUs (AMD EPYC).", "r²SCAN+rVV10 relaxation of a slab in our DFT code, 5 runs (24 to 78 atoms): 63 to 248 s each on 16 vCPUs (AMD EPYC, Intel Xeon).", "r²SCAN+rVV10 single point of a slab in our DFT code, 5 runs (24 to 78 atoms): 34 to 202 s each on 16 vCPUs (Intel Xeon)."]}